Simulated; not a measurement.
{"formula": "Y3Rh2Ga3", "space_group": "Cmcm", "property": "Bader charges", "method": {"name": "r²SCAN, with Bader's analysis of the density", "program": "our DFT code", "known_error": "In our tests on over 100 crystals, our DFT code's and VASP's mean charges of an element differed by 0.01 e in the median, and by about 0.3 e at most, in perchlorates, where our DFT code's match a calculation with all the electrons."}, "notes": ["Sites are numbered by element in the order of the structure's list, and are given only where an element's atoms differ by 0.05 e or more.", "A Bader charge is not an oxidation state: in a salt it's usually smaller, and in an alloy it also counts how the atoms share the space.", "Our own script averages the atoms' charges, and gives any maximum of the density on a bond between two like atoms of a non-metal or metalloid to those atoms.", "Electrons between the atoms, as in an electride, count as an atom's unless the density has a maximum there."], "values": {"mean_charges_e": {"Y": 1.64, "Rh": -1.44, "Ga": -0.68}, "charges_of_unlike_sites_e": {"Ga1": -1.34, "Ga2": -0.35}, "mean_basin_volumes_Å3": {"Y": 16.5, "Rh": 24.6, "Ga": 21.5}}, "structure": {"cell": {"a": 4.253, "b": 10.778, "c": 14.236}, "sites": [["Y", "4c", 0, 0.143, 0.25], ["Y", "8f", 0, 0.4167, 0.1099], ["Rh", "8f", 0, 0.2862, 0.5888], ["Ga", "4c", 0, 0.8395, 0.25], ["Ga", "8f", 0, 0.1183, 0.0394]], "relaxed_in": "r²SCAN", "starting_structure": "a guess, made by putting other elements into a structure that a learned potential had relaxed, and scaling its cell"}, "ground_state": {"method": "r²SCAN", "program": "our DFT code", "energy_above_hull_meV_per_atom": 25, "magnetic_order": "none"}, "run_times": {"this_property": ["Our DFT code, r²SCAN single point with Bader charges (16 atoms, 288 k-points): 43 s on 16 vCPUs (Intel Xeon)."]}}